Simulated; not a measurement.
{"formula": "La3GdN4", "space_group": "P1", "property": "effective masses", "method": {"name": "r²SCAN without spin–orbit coupling or phonons, as the bare bands' conductivity masses, averaged over each edge's carriers at 300 K", "program": "The DFT code and BoltzTraP2 26.3.1", "known_error": "We have no test on magnets, whose masses depend strongly on the functional."}, "notes": ["A carrier's mass is the harmonic mean over directions.", "The distance to the next band is the least at one k-point, among the states within 0.1 eV of the edge.", "A density-of-states mass is that of one band with both spins which would hold as many carriers.", "Spin–orbit coupling on its heavy atoms can change the masses markedly.", "The moments are held in their order, which a real crystal may have lost at 300 K. Another order, even of nearly the same energy, can halve or double a heavy mass.", "Coordinates of k are in the reciprocal axes of the conventional cell.", "The remaining notes are on the crystal's structure and ground state.", "r²SCAN can choose the wrong magnetic order, or give one to a crystal that really has none."], "caution": "The crystal's structure or ground state is in some doubt; see the notes after the results.", "values": {"electron_mass_mₑ": 0.87, "electron_masses_by_direction_mₑ": {"along [111]": 0.44, "along [1−10]": 1.1, "along [11−1]": 3.6}, "electron_density_of_states_mass_mₑ": 1.3, "effective_density_of_conduction_states_at_300_K_per_cm3": 3.5e+19, "conduction_bottom_at": "near k = (0.45, −0.45, 0)", "distance_to_the_next_conduction_band_of_its_spin_eV": 0.08, "distance_to_the_conduction_bottom_of_the_other_spin_eV": 0.04, "hole_mass_mₑ": 0.79, "hole_masses_by_direction_mₑ": {"along [1−10]": 0.34, "at 5° from [110]": 2.0, "at 5° from the normal to the ab plane": 2.9}, "hole_density_of_states_mass_mₑ": 0.99, "effective_density_of_valence_states_at_300_K_per_cm3": 2.5e+19, "valence_top_at": "Γ", "distance_to_the_next_valence_band_of_its_spin_eV": 0.03, "distance_to_the_valence_top_of_the_other_spin_eV": 0.02}, "structure": {"cell": {"a": 6.344, "b": 6.352, "c": 7.482, "alpha": 90.3, "beta": 90.3, "gamma": 108.05}, "sites": [["La", "1a", 0, 0, 0], ["La", "1a", -0.0027, 0.4975, 0.7503], ["La", "1a", 0.4966, 0.4973, 0.5058], ["La", "1a", 0.4997, 0.9993, 0.2562], ["La", "1a", 0.5025, 0.5027, 0.9983], ["La", "1a", 1.0018, 0.5024, 0.2575], ["Gd", "1a", 0.0009, 0.9993, 0.5082], ["Gd", "1a", 0.5011, 0, 0.7479], ["N", "1a", 0.2058, 0.2095, 0.2703], ["N", "1a", 0.217, 0.7142, 0.0064], ["N", "1a", 0.2218, 0.7324, 0.5073], ["N", "1a", 0.2236, 0.2122, 0.7443], ["N", "1a", 0.7073, 0.2108, -0.0077], ["N", "1a", 0.7209, 0.7316, 0.7545], ["N", "1a", 0.7223, 0.2107, 0.5175], ["N", "1a", 0.7182, 0.7155, 0.2562]], "relaxed_in": "r²SCAN", "starting_structure": "a guess, made by putting other elements into another crystal's structure, and relaxing or resizing it with learned potentials"}, "ground_state": {"method": "r²SCAN", "program": "dft", "energy_above_hull_meV_per_atom": 23, "magnetic_order": "ferromagnetic", "kind_of_order_is_decided_in_this_method": false}, "notes_on_the_results": {"notes": ["The remaining notes are on the crystal's structure and ground state.", "The crystal's structure is within 0.1 Å of space group Pc.", "The magnetic order is undecided, since the lowest states are too close to rank with confidence.", "The gap depends on the order: in r²SCAN and on the same k-points, another state, with opposed spins and no net moment, has a gap that is 0.09 eV wider.", "At its size, the gap in r²SCAN is typically 20 to 40% too narrow, by our tests, and can be under half the real one."]}, "run_times": {"this_property": ["r²SCAN single point with band energies, 6 runs (16 atoms, 144 k-points, spin-polarised): from 65 s (bands at 1 k-point) to 3.2 min (bands at 320 k-points) on 16 vCPUs (Intel Xeon), summing to 14 min.", "BoltzTraP2, band interpolation and Boltzmann transport (16 atoms, 14 bands, 651 irreducible k-points): 14 s on 4 vCPUs (AMD EPYC).", "Together these used 3.8 vCPU-hours."]}}